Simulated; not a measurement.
{"formula": "LaIr6Ge6", "space_group": "P6/mmm", "property": "plasma frequency and Fermi velocity", "method": {"name": "r²SCAN", "program": "The DFT code and BoltzTraP2 26.3.1", "known_error": "In our tests on 28 metals, its plasma frequencies missed the measured ones by 13% in the median and were mostly too high, most of all in the magnets Fe and FeSn, at 1.7 and 2.6 times the measured."}, "notes": ["BoltzTraP2 interpolated the bands from 1296 irreducible k-points. The sums over the Fermi surface are at 300 K, without spin–orbit coupling. The plasma frequency is Drude's, unscreened. All electrons are taken to have one mean free path λ, which isn't calculated. Correlations that make electrons heavier are left out."], "caution": "Some of these results are doubtful; see the notes after them.", "values": {"plasma_frequency_eV": 4.46, "rms_fermi_velocity_1e5_m_per_s": 7.1, "resistivity_times_mean_free_path_1e-16_ohm_m2": 20.1, "lowest_plasma_frequency_eV": 2.07, "highest_plasma_frequency_eV": 7.14, "resistivity_times_mean_free_path_along_best_axis_1e-16_ohm_m2": 8.56, "resistivity_times_mean_free_path_along_worst_axis_1e-16_ohm_m2": 61.3}, "structure": {"cell": {"a": 5.56, "c": 7.959}, "sites": [["La", "1a", 0, 0, 0], ["Ir", "6i", 0.5, 0, 0.2544], ["Ge", "2c", "1/3", "2/3", 0], ["Ge", "2d", "1/3", "2/3", 0.5], ["Ge", "2e", 0, 0, 0.3472]], "relaxed_in": "r²SCAN", "starting_structure": "a guess, made by putting other elements into a known structure and scaling its cell"}, "ground_state": {"method": "r²SCAN", "program": "dft", "energy_above_hull_meV_per_atom": 203, "magnetic_order": "none"}, "notes_on_the_results": {"notes": ["The plasma frequency is 2.07 eV in the ab plane and 7.14 along c, with a root mean square of 4.46. On their own k-mesh, these sums have 0.25 states per eV and atom at the Fermi level.", "The resistivity times λ is 61.3 × 10⁻¹⁶ Ω m² in the ab plane and 8.56 along c, with a harmonic mean of 20.1.", "Its free electrons move almost only along one direction. Such a metal often opens a gap by a Peierls distortion, which needs a larger cell or less symmetry than the relaxation allows.", "The remaining notes are on the crystal's structure and ground state.", "Spin–orbit coupling takes the ground state's density of states at the Fermi level from 0.24 to 0.30 per eV per atom."]}, "run_times": {"this_property": ["r²SCAN single point with band energies (13 atoms, 245 k-points, bands at 48 k-points): 18 s on 4 vCPUs (AMD EPYC).", "r²SCAN single point with band energies, 9 runs (13 atoms, 245 k-points): from 9 s (bands at 95 k-points) to 27 s (bands at 648 k-points) on 16 vCPUs (AMD EPYC), summing to 3.0 min.", "BoltzTraP2, band interpolation and Boltzmann transport, 5 runs (13 atoms, 7 bands): from 4 s (48 irreducible k-points) to 21 s (1,296 irreducible k-points) on 4 vCPUs (AMD EPYC), summing to 50 s.", "Together these used 53 vCPU-minutes."]}}